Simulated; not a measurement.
{"series": "Adsorption of NHx on InP(100)-(2×2), ending in P dimers with one H each", "what_changes": "the number of H", "about": "These values are gathered from the members' own records, and the series may have further members that aren't given here. A pair of members is compared in the methods that have both. The methods disagree on it if two put it in opposite orders, each by more than any stated margin, and it's otherwise too close to tell if one is within that margin. Signs are counted likewise. A percentage is null where the mean size is within the margin. Agreement between methods doesn't show that they're right.", "quantities": [{"quantity": "adsorption energy, in eV", "methods_and_checks": ["Plane-wave PAW DFT, with one adsorbate in a periodic slab's cell. A learned potential proposed the poses, r²SCAN+rVV10 relaxed the best, and the other functionals took its lowest structure, which they relaxed again on metals and left as it was elsewhere, so another form may be lower in them. Each value is for the lowest structure found in which the adsorbate stays whole, counted from the clean slab and the free adsorbate, and is negative for binding. A member that reacted in every start, or in effect in its lowest structure, is missing. Reactions weren't searched for and no barrier was calculated, so a member with no remark on a lower product may be only metastable too. Members can also differ in their cell, as each one's coverage shows, and unlike surfaces in their slab's thickness and in how fully they're ended."], "members": [{"member": "N", "note": "0.7 per nm²; N bonded to the surface's P at 1.62 Å, reaching below the outermost atoms; the search also met a lower product of a reaction, at -4.16 eV in r²SCAN+rVV10; its class is unchecked against measurements", "r²SCAN+rVV10": -3.97, "rev-vdW-DF2": -4.23, "RPBE-D3": -3.97, "HSE06-D3": -3.83, "ωB97M-V": -3.8}, {"member": "NH2", "note": "0.7 per nm²; N bonded to the surface's P at 1.69 Å; this state may have a partly filled band, so its energy may depend more than usual on the coverage; the search also met a lower product of a reaction, at -2.03 eV in r²SCAN+rVV10; its class is unchecked against measurements; its own record has a doubt", "r²SCAN+rVV10": -1.47, "rev-vdW-DF2": -1.86, "RPBE-D3": -1.51, "HSE06-D3": -1.45}, {"member": "NH3", "note": "0.7 per nm²; N partly bonded to the surface's In at 2.60 Å; its class is unchecked against measurements", "r²SCAN+rVV10": -0.51, "rev-vdW-DF2": -0.41, "RPBE-D3": -0.4, "HSE06-D3": -0.48, "ωB97M-V": -0.49}], "agreement": {"margin": 0.05, "all methods": {"on_each_member's_sign": {"agree": 3, "disagree": 0}, "on_each_pair's_order": {"agree": 3, "disagree": 0}}, "rev-vdW-DF2 against r²SCAN+rVV10": {"on_each_member's_sign": {"agree": 3, "disagree": 0}, "on_each_pair's_order": {"agree": 3, "disagree": 0}, "mean_difference": -0.183, "mean_absolute_difference_as_percent_of_the_mean_size": 12.6, "mean_absolute_difference_in_changes_between_members_as_percent_of_their_mean_size": 14.2}, "RPBE-D3 against r²SCAN+rVV10": {"on_each_member's_sign": {"agree": 3, "disagree": 0}, "on_each_pair's_order": {"agree": 3, "disagree": 0}, "mean_difference": 0.0233, "mean_absolute_difference_as_percent_of_the_mean_size": 2.5, "mean_absolute_difference_in_changes_between_members_as_percent_of_their_mean_size": 4.3}, "HSE06-D3 against r²SCAN+rVV10": {"on_each_member's_sign": {"agree": 3, "disagree": 0}, "on_each_pair's_order": {"agree": 3, "disagree": 0}, "mean_difference": 0.0633, "mean_absolute_difference_as_percent_of_the_mean_size": 3.2, "mean_absolute_difference_in_changes_between_members_as_percent_of_their_mean_size": 3.5}, "ωB97M-V against r²SCAN+rVV10": {"on_each_member's_sign": {"agree": 2, "disagree": 0}, "on_each_pair's_order": {"agree": 1, "disagree": 0}, "mean_difference": 0.095, "mean_absolute_difference_as_percent_of_the_mean_size": 4.2, "mean_absolute_difference_in_changes_between_members_as_percent_of_their_mean_size": 4.3}}}]}